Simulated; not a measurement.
{"material": "Pnma Ni₂Si(001) on I-42d CuPN₂(110)", "family": "metals on semiconductors and insulators", "design": {"substrate": "CuPN2", "film": "Ni2Si", "fit": 1}, "method": "One abrupt interface between two stoichiometric slabs in vacuum, at 0 K, with the film strained to the substrate. Indices are on the axes of each space group's standard setting. Each crystal was relaxed beforehand in r²SCAN+rVV10 in VASP. The learned potential PET-MAD ranked its faces and endings, and with D3 chose the arrangement, and but for magnetic metals and some other magnets set the film's thinning and inner displacements and each slab's far face, which DFT holds as they are. r²SCAN+rVV10 in our DFT code (PAW, 480 eV, dipole correction) relaxed up to 6 Å on each side of the interface, and the same atoms of each slab alone, for up to three pairs of endings. The values are those of the pair with the highest work of separation less the cost of its two cuts, which is the potential's less what the bare slabs gain in DFT. Band edges are those of the unstrained bulk crystals in HSE06, plus any spin–orbit shift from r²SCAN in VASP, lined up by the atoms' potentials in each slab's middle, and followed to the interface along any field there.", "check_against_measurements": {"summary": "The barriers were compared with published measurements on 249 pairs, whatever face was measured and with a pair's two barriers related by its measured gap, and were 0.45 eV off for electrons and 0.53 for holes (root mean square), with the largest misses on wide gaps. Their differences between two substrates under one metal beat predicting none, though for electrons only narrowly without the gaps of over 5 eV, but those between two metals on one substrate didn't: they were 0.44 eV off against 0.38, though 70% of those measured at 0.2 eV or more had the right sign. The works were compared with those of 62 pairs, mostly from liquid drops on ceramics or glass and then raised by 28% (the median by which the solid metals' calculated surface energies exceed their liquids' measured surface tensions), and were 0.76 J/m² too high on average, most of all on nitrides, SiC and diamond, and their differences were worse than predicting none (1.04 against 0.54 J/m²). The dipole is unchecked. Where two metals' barriers were calculated to differ by 0.65 eV or more, the measured difference was typically a third of that, so a ranking of metals is the calculation's, and may not hold in real contacts. The 25 electron barriers that were calculated at 0.6 eV or less, with 1.5 eV or more for holes, were 0.5 eV too low on average. About a fifth of the library was added after this comparison: most of its magnets, ordered alloys and semimetals, every crystal of over 24 atoms, and those with Pr, Nd or a noble gas. Eleven electron barriers with those metals, seven of them Cr's, were then 0.77 eV off, or 0.43 without Cr on BN, which was 2.2 eV too low. Three more were stopped unfinished.", "properties": {"electron barrier": {"bar": "missed, with an error in a change of substrate of 0.63 eV, against a bar of 0.40 and 1.31 for predicting no change", "least_change_taken_as_resolved": "0.65 eV"}, "hole barrier": {"bar": "missed, with an error in a change of substrate of 0.80 eV, against a bar of 0.40 and 1.71 for predicting no change", "least_change_taken_as_resolved": "0.8 eV"}}, "failed": {"a barrier's change between two metals on one substrate": "an error of 0.44 eV, against a bar of 0.40 and 0.38 for predicting no change", "work of separation": "an error in a change of 1.04 J/m², against a bar of 0.45 and 0.54 for predicting no change"}}, "known_limit": "Against measurements of liquid metals on crystals with a gap, this method's works of separation did worse than predicting no change. They are those of ideal, clean faces, and can be many times the measured ones, above all on diamond, SiC and nitrides. Our DFT code often warns that a k-mesh, which is shifted off Γ, lacks the crystal's symmetry. For 107 bulk crystals with that warning, the HSE06 gaps were within 0.1 eV of VASP's. Its effect on the slabs is untested.", "warnings": ["Nothing tests how far the two crystals would react in time, or whether this interface could be grown. Other faces, endings or oxygen contents can give very different values."], "caution": "Some of these results are doubtful; see the notes after them.", "substrate": {"formula": "CuPN2", "space_group": "I-42d", "lattice_lengths_A": [4.45, 4.45, 7.667], "face": "(110)", "cells_in_the_ending": 1, "outer_planes_before_relaxing": "CuPN, N at 0.5 Å, CuPN at 1.8 Å, N at 2.1 Å", "on_the_relaxed_bare_face": "each element's outermost atom lies at a depth of 0.0 Å for N, 0.2 Å for Cu and 0.9 Å for P", "hse06_gap_eV": 3.29, "r2scan_rvv10_gap_without_spin_orbit_coupling_eV": 2.12, "spin_orbit_coupling_included": true, "bare_ionisation_energy_eV": 6.49, "bare_electron_affinity_eV": 3.21}, "film": {"formula": "Ni2Si", "space_group": "Pnma", "lattice_lengths_A": [4.913, 3.698, 6.996], "face": "(001)", "cells_in_the_ending": 1, "outer_planes_before_relaxing": "Ni, Si at 0.6 Å, Ni at 1.0 Å, Ni at 1.9 Å", "on_the_relaxed_bare_face": "each element's outermost atom lies at a depth of 0.0 Å for Ni and 0.5 Å for Si", "note": "The lattice lengths are the unstrained crystal's, and the bare levels the strained film's.", "bare_work_function_eV": 4.71}, "fit": "4 cells of Ni₂Si(001) on 3 of CuPN₂(110), with [1-10] along [1-10], in 72.4 Å² and 240 atoms; the film is strained by +2.7% and −3.0% in the plane and +0.2% along its normal", "values": {"electron_barrier_eV": 2.07, "hole_barrier_eV": 1.22, "work_of_separation_J_per_m2": 2.56, "shortest_distance_across_A": 1.77, "interface_dipole_eV": -0.57}, "standard_errors": {"work_of_separation_J_per_m2": 0.01, "electron_barrier_eV": 0.01, "hole_barrier_eV": 0.01, "interface_dipole_eV": 0.14, "shortest_distance_across_A": 0.01}, "definitions": {"electron_barrier_eV": "The substrate's conduction edge less the Fermi level.", "hole_barrier_eV": "The Fermi level less the substrate's valence edge.", "work_of_separation_J_per_m2": "The energy to part the interface into two relaxed slabs, with the film still strained.", "shortest_distance_across_A": "The shortest distance between an atom of the substrate and one of the film.", "interface_dipole_eV": "How far joining raises the film's levels against the substrate's, from where a common vacuum level puts them.", "standard_errors": "Rough allowances for tied endings, a field in a slab, charge in r²SCAN's bands or a semimetal's gap on the k-mesh. They aren't statistical, and leave out the method's own error."}, "search": ["the learned potential PET-MAD, with D3's dispersion, relaxed 96 placings of 3 pairs of endings, and has a work of separation of 2.70 J/m² for this one", "CuPN₂ ends, before relaxing and in one cell of its face, in CuPN, N at 0.5 Å, CuPN at 1.8 Å, N at 2.1 Å", "Ni₂Si ends, before relaxing and in one cell of its face, in Ni, Si at 0.6 Å, Ni at 1.0 Å, Ni at 1.9 Å"], "other_endings": ["in the same DFT with Ni₂Si ending in Si, Ni at 0.4 Å, Ni at 1.2 Å, Si at 1.6 Å, which ranks 0.00 J/m² behind: electron barrier 2.10 eV, hole barrier 1.19 eV, dipole −0.29 eV and work of separation 2.59 J/m², with a bare work function of 5.01 eV for Ni₂Si and Si–N nearest across (its joined cell's furthest atom, of Cu, moved 0.98 Å)", "in the same DFT with Ni₂Si ending in Ni, Si at 0.4 Å, Ni at 1.0 Å, Ni at 1.6 Å, which ranks 0.10 J/m² behind: electron barrier 2.05 eV, hole barrier 1.23 eV, dipole −0.65 eV and work of separation 2.42 J/m², with a bare work function of 4.61 eV for Ni₂Si and Si–N nearest across (its joined cell's furthest atom, of Cu, moved 0.75 Å)", "another pair of endings ties with the first, in this ranking or in the potential's alone, so its values could have come first"], "bonding": "shortest distance across 1.77 Å (Si–N, the film's atom first); contacts within 1.17 times their covalent radii and 0.7 Å of both atoms' shortest: Si–N 4.1 per nm² at 1.77–1.82 Å, Ni–N 8.3 per nm² at 2.08–2.21 Å, Ni–P 8.3 per nm² at 2.14–2.55 Å, Si–Cu 4.1 per nm² at 2.33–2.42 Å, Ni–Cu 15.2 per nm² at 2.41–2.73 Å", "structure": {"cell_A": [[3.993, 4.864, 0.0], [-10.886, 4.864, 0.0], [0.0, 0.0, 46.08]], "symbols": "N Cu P N N Cu P N N Cu P N N Cu P N N Cu P N N Cu P N N Cu P N N Cu P N N Cu P N N Cu P N N Cu P N N Cu P N N Cu P N N Cu P N N Cu P N N Cu P N N Cu P N N Cu P N N Cu P N N Cu P N N Cu P N N Cu P N N Cu P N N Cu P N N Cu P N N Cu P N N Cu P N N Cu P N N Cu P N N Cu P N N Cu P N N Cu P N N Cu P N N Cu P N N Cu P N N Cu P N Ni Si Ni Ni Si Ni Ni Si Ni Ni Si Ni Ni Si Ni Ni Si Ni Ni Si Ni Ni Si Ni Ni Si Ni Ni Si Ni Ni Si Ni Ni Si Ni Ni Si Ni Ni Si Ni Ni Si Ni Ni Si Ni Ni Si Ni Ni Si Ni Ni Si Ni Ni Si Ni Ni Si Ni Ni Si Ni Ni Si Ni Ni Si Ni Ni Si Ni Ni Si Ni Ni Si Ni Ni Si Ni Ni Si Ni Ni Si Ni Ni Si Ni Ni Si Ni", "substrate_atoms": 144, "positions_from_the_learned_potential_A": [[-4.74, 8.11, 6.86], [-6.16, 6.94, 7.15], [-8.33, 4.46, 7.72], [-1.91, 5.21, 7.63], [-4.38, 5.37, 8.66], [-3.89, 7.37, 8.66], [3.98, 4.86, 8.93], [-6.02, 3.24, 9.2], [-1.56, 5.68, 10.25], [-8.41, 4.85, 10.48], [-6.41, 7.3, 10.49], [-4.83, 7.69, 10.73], [-6.34, 2.84, 11.81], [-6.89, 9.73, 12.05], [-3.93, 7.3, 12.05], [-4.02, 5.68, 12.31], [-4.5, 8.11, 13.35], [-6.41, 7.3, 13.62], [-8.41, 4.86, 13.62], [-1.88, 5.27, 13.89], [-4.36, 5.27, 14.93], [-3.93, 7.3, 15.19], [-6.89, 9.73, 15.19], [-6.01, 3.25, 15.46], [-1.54, 5.68, 16.5], [-8.41, 4.86, 16.77], [-6.41, 7.3, 16.77], [-4.84, 7.7, 17.03], [-2.36, 7.7, 18.07], [-6.89, 9.73, 18.34], [-3.93, 7.3, 18.34], [-4.02, 5.68, 18.61], [-4.5, 8.11, 19.65], [-6.4, 7.29, 19.9], [-8.39, 4.87, 19.91], [-1.87, 5.29, 20.17], [-4.34, 5.26, 21.24], [-3.92, 7.29, 21.49], [-10.86, 4.87, 21.46], [-6.02, 3.23, 21.76], [-1.52, 5.67, 22.82], [-8.4, 4.89, 23.23], [-6.43, 7.26, 22.98], [-4.89, 7.75, 23.23], [-2.42, 7.65, 24.36], [-6.79, 4.35, 25.49], [-4.1, 7.38, 24.65], [-4.03, 5.75, 24.94], [1.18, 3.25, 6.86], [-0.23, 2.08, 7.15], [1.59, 4.46, 7.72], [-6.87, 5.21, 7.63], [-9.34, 5.37, 8.66], [2.03, 2.5, 8.66], [-0.98, 4.86, 8.93], [-6.99, 8.1, 9.2], [-6.52, 5.68, 10.25], [1.51, 4.85, 10.48], [-0.48, 2.44, 10.49], [1.1, 2.83, 10.73], [-7.31, 7.71, 11.81], [-0.97, 4.86, 12.05], [-8.89, 7.3, 12.05], [-8.98, 5.68, 12.31], [1.42, 3.25, 13.35], [-0.48, 2.43, 13.62], [1.51, 4.86, 13.62], [-6.84, 5.27, 13.89], [-9.32, 5.27, 14.93], [-8.89, 7.3, 15.19], [-0.97, 4.86, 15.19], [-6.98, 8.11, 15.46], [-6.5, 5.68, 16.5], [1.51, 4.86, 16.77], [-0.48, 2.43, 16.77], [1.09, 2.83, 17.03], [-7.32, 7.7, 18.07], [-0.97, 4.86, 18.34], [-8.89, 7.3, 18.34], [-8.98, 5.68, 18.61], [1.42, 3.25, 19.65], [-0.48, 2.45, 19.9], [1.53, 4.87, 19.9], [-6.81, 5.25, 20.15], [-9.28, 5.27, 21.22], [-8.89, 7.28, 21.47], [-0.96, 4.89, 21.48], [-7.01, 8.11, 21.7], [-6.53, 5.65, 22.75], [1.62, 4.85, 22.95], [-0.41, 2.43, 22.98], [1.13, 2.93, 23.25], [-7.31, 7.57, 24.33], [-6.73, 9.08, 25.47], [1.94, 2.49, 24.67], [-9.3, 5.74, 24.86], [-3.78, 3.25, 6.86], [-1.2, 6.94, 7.15], [-3.37, 4.46, 7.72], [3.05, 5.21, 7.63], [0.58, 5.37, 8.66], [-2.93, 2.5, 8.66], [-5.93, 4.86, 8.93], [-1.06, 3.24, 9.2], [-0.59, 0.81, 10.25], [-3.45, 4.85, 10.48], [-5.44, 2.44, 10.49], [-3.86, 2.83, 10.73], [-1.39, 2.84, 11.81], [-5.93, 4.86, 12.05], [-2.96, 2.43, 12.05], [0.94, 5.68, 12.31], [-3.54, 3.25, 13.35], [-1.45, 7.3, 13.62], [-3.45, 4.86, 13.62], [3.08, 5.27, 13.89], [0.6, 5.27, 14.93], [-2.96, 2.43, 15.19], [-5.93, 4.86, 15.19], [-1.06, 3.25, 15.46], [-0.57, 0.81, 16.5], [-3.45, 4.86, 16.77], [-1.45, 7.3, 16.77], [-3.87, 2.83, 17.03], [-1.39, 2.83, 18.07], [-5.93, 4.86, 18.34], [-2.96, 2.43, 18.34], [0.94, 5.68, 18.61], [-3.54, 3.25, 19.65], [-5.44, 2.45, 19.92], [-3.45, 4.87, 19.93], [-0.89, 0.42, 20.13], [0.62, 5.3, 21.21], [-2.97, 2.46, 21.51], [-5.92, 4.86, 21.49], [-1.06, 3.27, 21.71], [-0.54, 0.83, 22.73], [-3.44, 4.86, 23.29], [-5.44, 2.44, 23.09], [-3.86, 2.9, 23.33], [-1.26, 2.82, 24.35], [-0.88, 4.8, 24.71], [-2.9, 2.38, 24.62], [1.07, 5.57, 24.71], [-6.75, 9.22, 39.22], [-1.47, 3.22, 38.69], [-1.63, 0.91, 38.33], [0.36, 2.5, 37.52], [0.21, 0.26, 37.13], [-1.42, 3.91, 36.4], [-1.56, 1.49, 35.89], [0.33, 2.68, 35.2], [-10.66, 4.97, 34.84], [-1.51, 3.3, 33.99], [2.36, 5.58, 33.64], [0.26, 1.91, 32.95], [-6.76, 9.2, 32.39], [-1.49, 3.15, 31.69], [-1.64, 0.84, 31.39], [0.37, 2.58, 30.44], [-10.68, 5.11, 30.11], [-1.43, 3.9, 29.37], [-1.54, 1.49, 29.08], [0.17, 2.65, 28.04], [0.12, 0.15, 27.75], [-1.93, 2.74, 26.95], [2.09, 5.27, 26.17], [-0.1, 1.8, 25.83], [-3.3, 4.36, 39.22], [-4.92, 8.09, 38.69], [-5.08, 5.77, 38.33], [-3.09, 7.36, 37.52], [-3.24, 5.12, 37.13], [-4.86, 8.78, 36.4], [-5.01, 6.35, 35.89], [-3.11, 7.54, 35.2], [-3.22, 4.97, 34.84], [-4.96, 8.16, 33.99], [-5.08, 5.58, 33.64], [-3.18, 6.77, 32.95], [-3.32, 4.34, 32.39], [-4.94, 8.02, 31.69], [-5.12, 5.74, 31.33], [-3.11, 7.4, 30.49], [-3.27, 5.11, 30.15], [-4.91, 8.76, 29.31], [-5.03, 6.33, 28.79], [-3.11, 7.53, 28.21], [-3.29, 4.83, 27.89], [-4.77, 8.02, 26.75], [-4.93, 5.49, 26.43], [-2.48, 6.46, 26.12], [0.42, 4.36, 39.22], [-5.19, 3.22, 38.69], [-1.36, 5.77, 38.33], [-3.36, 2.5, 37.52], [0.48, 5.12, 37.13], [-5.14, 3.91, 36.4], [-1.29, 6.35, 35.89], [-3.39, 2.68, 35.2], [0.5, 4.97, 34.84], [-5.23, 3.3, 33.99], [-1.36, 5.58, 33.64], [-3.46, 1.91, 32.95], [0.4, 4.34, 32.39], [-5.21, 3.15, 31.69], [-1.4, 5.72, 31.35], [-3.36, 2.51, 30.59], [0.48, 5.08, 30.22], [-5.17, 3.91, 29.54], [-1.35, 6.27, 28.86], [-3.5, 2.59, 28.4], [0.74, 4.92, 28.0], [-5.21, 3.39, 27.16], [-1.24, 4.8, 27.03], [0.02, 6.5, 26.32], [-7.02, 4.36, 39.22], [2.25, 3.22, 38.69], [-8.8, 5.77, 38.33], [-6.81, 7.36, 37.52], [-6.96, 5.12, 37.13], [2.3, 3.91, 36.4], [-8.73, 6.35, 35.89], [-6.83, 7.54, 35.2], [-6.94, 4.97, 34.84], [2.21, 3.3, 33.99], [-8.8, 5.58, 33.64], [-6.9, 6.77, 32.95], [-7.04, 4.34, 32.39], [2.23, 3.15, 31.69], [-8.84, 5.73, 31.31], [-6.79, 7.39, 30.49], [-7.01, 5.11, 30.11], [2.37, 3.88, 29.42], [-8.8, 6.36, 28.8], [-6.83, 7.62, 28.19], [-6.98, 4.96, 27.84], [2.06, 3.14, 26.83], [-8.81, 5.47, 26.57], [-6.81, 6.71, 26.15]], "relaxed_positions_A": [[-4.74, 8.11, 6.86], [-6.16, 6.94, 7.15], [-8.33, 4.46, 7.72], [-1.91, 5.21, 7.63], [-4.38, 5.37, 8.66], [-3.89, 7.37, 8.66], [3.98, 4.86, 8.93], [-6.02, 3.24, 9.2], [-1.56, 5.68, 10.25], [-8.41, 4.85, 10.48], [-6.41, 7.3, 10.49], [-4.83, 7.69, 10.73], [-6.34, 2.84, 11.81], [-6.89, 9.73, 12.05], [-3.93, 7.3, 12.05], [-4.02, 5.68, 12.31], [-4.5, 8.11, 13.35], [-6.41, 7.3, 13.62], [-8.41, 4.86, 13.62], [-1.88, 5.27, 13.89], [-4.36, 5.27, 14.93], [-3.93, 7.3, 15.19], [-6.89, 9.73, 15.19], [-6.01, 3.25, 15.46], [-1.54, 5.68, 16.5], [-8.41, 4.86, 16.77], [-6.41, 7.3, 16.77], [-4.84, 7.7, 17.03], [-2.36, 7.7, 18.07], [-6.89, 9.73, 18.34], [-3.93, 7.3, 18.34], [-4.02, 5.68, 18.61], [-4.5, 8.11, 19.65], [-6.4, 7.29, 19.9], [-8.39, 4.86, 19.91], [-1.88, 5.29, 20.18], [-4.34, 5.26, 21.25], [-3.94, 7.28, 21.5], [-10.87, 4.87, 21.47], [-6.02, 3.23, 21.77], [-1.51, 5.67, 22.84], [-8.38, 4.88, 23.22], [-6.44, 7.26, 23.01], [-4.9, 7.74, 23.27], [-2.42, 7.66, 24.37], [-6.77, 4.36, 25.51], [-4.1, 7.37, 24.68], [-4.02, 5.73, 24.95], [1.18, 3.25, 6.86], [-0.23, 2.08, 7.15], [1.59, 4.46, 7.72], [-6.87, 5.21, 7.63], [-9.34, 5.37, 8.66], [2.03, 2.5, 8.66], [-0.98, 4.86, 8.93], [-6.99, 8.1, 9.2], [-6.52, 5.68, 10.25], [1.51, 4.85, 10.48], [-0.48, 2.44, 10.49], [1.1, 2.83, 10.73], [-7.31, 7.71, 11.81], [-0.97, 4.86, 12.05], [-8.89, 7.3, 12.05], [-8.98, 5.68, 12.31], [1.42, 3.25, 13.35], [-0.48, 2.43, 13.62], [1.51, 4.86, 13.62], [-6.84, 5.27, 13.89], [-9.32, 5.27, 14.93], [-8.89, 7.3, 15.19], [-0.97, 4.86, 15.19], [-6.98, 8.11, 15.46], [-6.5, 5.68, 16.5], [1.51, 4.86, 16.77], [-0.48, 2.43, 16.77], [1.09, 2.83, 17.03], [-7.32, 7.7, 18.07], [-0.97, 4.86, 18.34], [-8.89, 7.3, 18.34], [-8.98, 5.68, 18.61], [1.42, 3.25, 19.65], [-0.48, 2.45, 19.9], [1.53, 4.87, 19.91], [-6.81, 5.25, 20.16], [-9.29, 5.26, 21.23], [-8.89, 7.28, 21.47], [-0.96, 4.89, 21.49], [-7.01, 8.11, 21.72], [-6.54, 5.65, 22.77], [1.61, 4.85, 22.99], [-0.42, 2.43, 22.99], [1.13, 2.91, 23.26], [-7.33, 7.57, 24.36], [-6.74, 9.11, 25.47], [1.92, 2.48, 24.69], [-9.28, 5.71, 24.86], [-3.78, 3.25, 6.86], [-1.2, 6.94, 7.15], [-3.37, 4.46, 7.72], [3.05, 5.21, 7.63], [0.58, 5.37, 8.66], [-2.93, 2.5, 8.66], [-5.93, 4.86, 8.93], [-1.06, 3.24, 9.2], [-0.59, 0.81, 10.25], [-3.45, 4.85, 10.48], [-5.44, 2.44, 10.49], [-3.86, 2.83, 10.73], [-1.39, 2.84, 11.81], [-5.93, 4.86, 12.05], [-2.96, 2.43, 12.05], [0.94, 5.68, 12.31], [-3.54, 3.25, 13.35], [-1.45, 7.3, 13.62], [-3.45, 4.86, 13.62], [3.08, 5.27, 13.89], [0.6, 5.27, 14.93], [-2.96, 2.43, 15.19], [-5.93, 4.86, 15.19], [-1.06, 3.25, 15.46], [-0.57, 0.81, 16.5], [-3.45, 4.86, 16.77], [-1.45, 7.3, 16.77], [-3.87, 2.83, 17.03], [-1.39, 2.83, 18.07], [-5.93, 4.86, 18.34], [-2.96, 2.43, 18.34], [0.94, 5.68, 18.61], [-3.54, 3.25, 19.65], [-5.44, 2.44, 19.92], [-3.45, 4.87, 19.93], [-0.89, 0.41, 20.15], [0.61, 5.29, 21.21], [-2.97, 2.44, 21.51], [-5.92, 4.85, 21.49], [-1.06, 3.26, 21.72], [-0.55, 0.83, 22.74], [-3.42, 4.86, 23.29], [-5.44, 2.44, 23.1], [-3.85, 2.88, 23.34], [-1.27, 2.82, 24.36], [-0.91, 4.82, 24.76], [-2.9, 2.4, 24.64], [1.09, 5.58, 24.75], [-6.75, 9.19, 39.28], [-1.47, 3.19, 38.74], [-1.63, 0.88, 38.39], [0.36, 2.47, 37.58], [0.21, 0.23, 37.18], [-1.41, 3.88, 36.45], [-1.56, 1.46, 35.94], [0.34, 2.64, 35.26], [-10.66, 4.94, 34.9], [-1.51, 3.27, 34.05], [2.37, 5.55, 33.7], [0.27, 1.88, 33.0], [-6.76, 9.17, 32.44], [-1.49, 3.12, 31.75], [-1.64, 0.81, 31.43], [0.38, 2.58, 30.49], [-10.68, 5.15, 30.13], [-1.43, 3.9, 29.43], [-1.54, 1.48, 29.09], [0.17, 2.67, 28.1], [0.12, 0.16, 27.76], [-1.93, 2.76, 26.97], [2.1, 5.31, 26.24], [-0.09, 1.84, 25.87], [-3.3, 4.33, 39.28], [-4.91, 8.05, 38.74], [-5.08, 5.74, 38.39], [-3.09, 7.33, 37.58], [-3.24, 5.09, 37.18], [-4.86, 8.75, 36.45], [-5.01, 6.32, 35.94], [-3.11, 7.51, 35.26], [-3.22, 4.94, 34.9], [-4.96, 8.13, 34.05], [-5.07, 5.55, 33.7], [-3.18, 6.74, 33.0], [-3.32, 4.31, 32.44], [-4.94, 7.99, 31.75], [-5.11, 5.72, 31.39], [-3.12, 7.39, 30.54], [-3.27, 5.12, 30.19], [-4.92, 8.75, 29.39], [-5.05, 6.32, 28.8], [-3.13, 7.53, 28.25], [-3.29, 4.85, 27.91], [-4.74, 8.03, 26.76], [-4.93, 5.51, 26.45], [-2.47, 6.47, 26.13], [0.42, 4.33, 39.28], [-5.19, 3.19, 38.74], [-1.36, 5.74, 38.39], [-3.36, 2.47, 37.58], [0.48, 5.09, 37.18], [-5.13, 3.88, 36.45], [-1.29, 6.32, 35.94], [-3.38, 2.64, 35.26], [0.5, 4.94, 34.9], [-5.23, 3.27, 34.05], [-1.35, 5.55, 33.7], [-3.45, 1.88, 33.0], [0.4, 4.31, 32.44], [-5.21, 3.12, 31.75], [-1.41, 5.7, 31.4], [-3.36, 2.5, 30.62], [0.47, 5.08, 30.27], [-5.18, 3.91, 29.61], [-1.35, 6.29, 28.9], [-3.5, 2.64, 28.44], [0.74, 4.92, 28.06], [-5.23, 3.41, 27.22], [-1.23, 4.83, 27.07], [0.04, 6.53, 26.36], [-7.02, 4.33, 39.28], [2.25, 3.19, 38.74], [-8.8, 5.74, 38.39], [-6.81, 7.33, 37.58], [-6.96, 5.09, 37.18], [2.3, 3.88, 36.45], [-8.73, 6.32, 35.94], [-6.83, 7.51, 35.26], [-6.94, 4.94, 34.9], [2.21, 3.27, 34.05], [-8.79, 5.55, 33.7], [-6.9, 6.74, 33.0], [-7.03, 4.31, 32.44], [2.23, 3.12, 31.75], [-8.84, 5.7, 31.36], [-6.8, 7.38, 30.54], [-7.02, 5.13, 30.15], [2.37, 3.88, 29.48], [-8.8, 6.36, 28.82], [-6.83, 7.65, 28.24], [-6.99, 4.94, 27.88], [2.06, 3.15, 26.85], [-8.8, 5.48, 26.59], [-6.81, 6.74, 26.21]], "largest_force_eV_per_A": 0.019}, "notes_on_the_results": {"warnings": ["The joined cell has rearranged, moving an atom of Cu in CuPN₂ by 1.3 Å, and another search could end elsewhere.", "The crystals have begun to react or mix, and the values include that. These atoms have lost at least half of their shortest bonds to their own crystal, and are bonded to the other: 1 Cu of CuPN₂ (from N to Si)."]}, "run_times": ["structure search with the learned potential PET-MAD and D3 (240 atoms): 1,767 s on 16 vCPUs (AMD EPYC).", "r²SCAN+rVV10 potentials and edges of a bulk crystal in our DFT code (8 atoms): 6 s on 16 vCPUs (AMD EPYC).", "HSE06 band edges of a bulk crystal in our DFT code (8 atoms): 8 s on 16 vCPUs (AMD EPYC).", "r²SCAN+rVV10 relaxation of a slab in our DFT code, 7 runs (96 to 240 atoms): 198 to 2,821 s each on 16 vCPUs (Intel Xeon).", "r²SCAN+rVV10 single point of a slab in our DFT code, 3 runs (240 atoms): 517 to 812 s each on 60 vCPUs (Intel Xeon).", "r²SCAN+rVV10 single point of a slab in our DFT code, 4 runs (96 to 144 atoms): 189 to 544 s each on 16 vCPUs (Intel Xeon)."]}